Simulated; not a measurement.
{"formula": "Fr2USe3", "space_group": "Cmcm", "property": "effective masses", "method": {"name": "r²SCAN+rVV10 without spin–orbit coupling or phonons, as the bare bands' conductivity masses, averaged over each edge's carriers at 300 K", "program": "The DFT code and BoltzTraP2 26.3.1"}, "notes": ["A carrier's mass is the harmonic mean over directions.", "The distance to the next band is the least at one k-point, among the states within 0.1 eV of the edge.", "The moments are held in their order, which a real crystal may have lost at 300 K. Another order, even of nearly the same energy, can halve or double a heavy mass.", "Values are capped at 50 mₑ. A heavier mass is only rough, and the interpolation's noise can make it far too light.", "In reality an actinide's 5f bands are much changed by spin–orbit coupling and by correlation, which are left out, so the figures for any edge that is made of them are only a rough guide.", "Coordinates of k are in the reciprocal axes of the conventional cell.", "The remaining notes are on the crystal's structure and ground state.", "Nearly all the compounds of Fr from which the hull is built are copies of like elements' compounds, so a missing competing phase is likelier than usual.", "A partly filled 5f shell has several states in r²SCAN, and a calculation can end in one that is up to 0.1 eV per atom above the lowest, with another gap and another ranking of the magnetic orders.", "The ground state's moments on uranium are the spins alone, without the orbital moments that spin–orbit coupling brings. The real moments on uranium, and their order, may be quite different, or they may vanish.", "r²SCAN puts the filled 5f levels of uranium too high and the empty ones too low, so the real gap may be much wider than r²SCAN's.", "With spin–orbit coupling a gap in r²SCAN+rVV10 is usually too narrow, so it needn't be nearer the real one than the gap without.", "r²SCAN+rVV10 can choose the wrong magnetic order, or give one to a crystal that really has none."], "caution": "Some of these results are doubtful; see the notes after them.", "values": {"electron_mass_mₑ": 8.7, "electron_masses_by_direction_mₑ": {"along c": 3.0, "along a": "over 50", "along b": "over 50"}, "electron_density_of_states_mass_mₑ": 10, "effective_density_of_conduction_states_at_300_K_per_cm3": 8.2e+20, "conduction_bottom_at": "zone-boundary point k = (1, 0, 0.5)", "distance_to_the_next_conduction_band_of_its_spin_eV": 0.06, "hole_mass_mₑ": "over 50", "hole_masses_by_direction_mₑ": {"along c": "over 50", "along b": "over 50", "along a": "over 50"}, "hole_density_of_states_mass_mₑ": 22, "effective_density_of_valence_states_at_300_K_per_cm3": 2.7e+21, "valence_top_at": "zone-boundary point k = (0.5, 0.5, 0.5)", "distance_to_the_next_valence_band_of_its_spin_eV": 0.18}, "structure": {"cell": {"a": 13.442, "b": 9.796, "c": 7.606}, "sites": [["Fr", "8g", 0.1542, 0.1616, 0.25], ["U", "4c", 0, 0.5825, 0.25], ["Se", "4c", 0, 0.8528, 0.25], ["Se", "8e", 0.3601, 0, 0]], "relaxed_in": "r²SCAN+rVV10", "starting_structure": "a guess, made by putting other elements into another crystal's structure, with its cell estimated from like compounds, by learned potentials and a fit to DFT's volumes"}, "ground_state": {"method": "r²SCAN+rVV10", "program": "dft", "energy_above_hull_meV_per_atom": 0, "magnetic_order": "antiferromagnetic"}, "notes_on_the_results": {"notes": ["The conduction band comes within 0.02 eV of its bottom at a point near k = (0.03, 0.64, 0.5) too.", "Electrons, whose edge lies at the zone-boundary point k = (1, 0, 0.5): 2.97 mₑ along c, 170 along a and 490 along b, with a harmonic mean of 8.70. Their band comes within 0.02 eV of that edge at a point near k = (0.03, 0.64, 0.5), where the gap counts as direct. Their density-of-states mass, with all bands and valleys, is 10.2 mₑ. At the edge's own wavevector, the next band of its spin lies 0.19 eV higher. Among the states within 0.1 eV of the edge, that vertical distance falls to about 0.06 eV.", "The valence band comes within 0.02 eV of its top at a point near k = (0.03, 0.64, 0.5) too.", "Holes, whose edge lies at the zone-boundary point k = (0.5, 0.5, 0.5): 100 mₑ along c, 610 along b and 1100 along a, with a harmonic mean of 250. Their band comes within 0.02 eV of that edge at a point near k = (0.03, 0.64, 0.5), where the gap counts as direct. Their density-of-states mass, with all bands and valleys, is 22.5 mₑ. At the edge's own wavevector, the next band of its spin lies 0.19 eV lower. Among the states within 0.1 eV of the edge, that vertical distance falls to about 0.18 eV.", "HSE06 puts the valence top at zone-boundary point k = (1, 0, 0), so the holes' masses may differ from these.", "The gap of these bands, 0.79 eV, is well under HSE06's, 2.51, so their edges may be other states than the real ones, or have other shapes."], "on_the_method": {"known_error": "We have no test on magnets or on bands as narrow as its electrons' and holes', whose masses depend strongly on the functional, and whose real carriers often hop as small polarons."}}, "run_times": {"this_property": ["r²SCAN+rVV10 single point with band energies, 5 runs (12 atoms, 105 k-points, spin-polarised): from 86 s (bands at 1 k-point) to 12 min (bands at 320 k-points) on 16 vCPUs (Intel Xeon), summing to 26 min.", "BoltzTraP2, band interpolation and Boltzmann transport (12 atoms, 8 bands, 168 irreducible k-points): 3 s on 4 vCPUs (AMD EPYC).", "Together these used 6.9 vCPU-hours."]}}